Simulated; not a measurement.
{"material": "amorphous Al₅₄Si₄₆ oxide", "family": "silicate, aluminate and oxynitride glasses", "design": {"Al": 54, "Mg": 0, "Sr": 0, "La": 0, "Y": 0, "Sc": 0, "Ta": 0, "Ti": 0, "nitrogen": 0}, "nominal_atomic_percent": {"Al": 19.78, "Si": 16.85, "O": 63.37}, "method": "One small cell of this glass, which a learned potential quenched from the melt. r²SCAN in the DFT code relaxed the atoms without spin, in a cell whose volume the potential had set, and HSE06 was run on the result. A gap lies between a cell's highest filled and lowest empty levels at Γ, so tail and defect states count. The formation energy is from the elements' crystals and O₂ and N₂ molecules, with no correction. The quench is many orders of magnitude faster than any real melt's, and the glass has no hydrogen or pores, so a deposited film may be denser or lighter. This composition may crystallise or unmix when it is really melted.", "check_against_measurements": "None of these values has been checked against measurements.", "atoms_in_the_cell": {"Al": 16, "O": 50, "Si": 13}, "shows_crystalline_order": false, "formation_energy_ev_per_atom": -3.004, "r2scan_gap_ev": 4.473, "hse06_gap_ev": 5.597, "relaxation": {"converged": true, "steps": 4, "energy_change_ev": -0.088, "largest_force_left_ev_per_angstrom": 0.048}, "structure_from_the_learned_potential": {"cubic_cell_side_angstrom": 10.13, "positions_angstrom": {"Al": [[6.67, 5.922, 2.447], [7.411, 2.138, 4.993], [2.712, 1.861, 10.076], [1.245, 6.511, 5.166], [0.002, 1.467, 7.949], [3.957, 3.726, 2.212], [7.414, 1.393, 1.757], [4.433, 0.508, 1.662], [2.341, 3.153, 7.502], [10.01, 3.921, 6.25], [8.515, 9.745, 6.985], [8.897, 6.707, 0.406], [9.935, 4.599, 8.577], [9.162, 4.391, 3.859], [9.334, 9.656, 10.076], [4.93, 3.347, 8.212]], "O": [[4.021, 3.556, 3.923], [7.569, 5.563, 0.777], [5.625, 9.379, 7.735], [4.068, 2.186, 1.326], [0.837, 9.219, 9.697], [5.582, 1.784, 7.987], [1.4, 2.428, 6.011], [5.464, 4.701, 1.709], [0.404, 1.259, 3.795], [4.306, 8.246, 5.134], [9.903, 3.615, 2.515], [4.896, 6.927, 7.377], [8.904, 5.29, 6.999], [5.945, 4.377, 9.144], [0.261, 4.207, 0.06], [7.272, 0.678, 6.235], [3.24, 8.404, 8.712], [2.27, 10.104, 5.183], [8.089, 8.401, 0.333], [5.133, 5.615, 5.124], [2.766, 6.246, 5.894], [1.609, 1.654, 8.585], [7.786, 5.34, 3.55], [9.391, 3.011, 7.812], [1.525, 7.345, 3.667], [8.868, 3.109, 5.1], [10.057, 7.042, 1.603], [9.082, 0.699, 1.361], [6.179, 0.01, 1.204], [2.434, 7.811, 1.105], [3.962, 3.706, 6.687], [6.37, 7.608, 2.187], [7.279, 1.47, 3.428], [1.217, 4.496, 7.501], [6.133, 3.163, 5.507], [4.035, 10.039, 3.2], [8.895, 0.333, 8.597], [8.184, 8.073, 7.246], [7.158, 2.81, 0.808], [2.363, 4.241, 1.709], [0.882, 9.458, 2.231], [1.252, 1.92, 1.271], [3.218, 0.115, 0.349], [0.359, 5.015, 4.854], [9.569, 6.466, 8.936], [4.696, 0.638, 5.685], [0.34, 7.377, 6.398], [3.39, 3.15, 9.038], [5.548, 7.959, 9.857], [10.026, 0.442, 6.362]], "Si": [[0.384, 0.838, 2.252], [1.188, 7.822, 2.203], [1.039, 1.003, 5.281], [9.254, 6.857, 7.293], [4.8, 3.998, 5.245], [5.724, 0.63, 6.921], [6.557, 4.241, 0.467], [2.379, 8.873, 9.995], [4.824, 8.149, 8.408], [4.249, 6.781, 5.87], [3.82, 9.75, 4.754], [6.505, 8.514, 0.885], [0.902, 3.675, 1.413]]}}, "structure_relaxed_by_dft": {"cubic_cell_side_angstrom": 10.13, "positions_angstrom": {"Al": [[6.663, 5.91, 2.461], [7.414, 2.152, 4.988], [2.719, 1.864, 10.059], [1.249, 6.521, 5.173], [10.129, 1.486, 7.97], [3.939, 3.725, 2.216], [7.424, 1.386, 1.77], [4.417, 0.503, 1.671], [2.356, 3.17, 7.489], [10.017, 3.925, 6.23], [8.506, 9.754, 6.997], [8.931, 6.663, 0.424], [9.936, 4.603, 8.556], [9.158, 4.409, 3.854], [9.342, 9.631, 10.08], [4.946, 3.367, 8.201]], "O": [[4.036, 3.549, 3.921], [7.592, 5.532, 0.799], [5.584, 9.389, 7.722], [4.064, 2.183, 1.316], [0.836, 9.194, 9.678], [5.574, 1.788, 7.989], [1.414, 2.427, 6.007], [5.471, 4.683, 1.713], [0.4, 1.243, 3.8], [4.297, 8.25, 5.143], [9.869, 3.625, 2.494], [4.898, 6.912, 7.369], [8.921, 5.295, 7.02], [5.974, 4.38, 9.142], [0.248, 4.21, 0.05], [7.255, 0.678, 6.235], [3.237, 8.388, 8.713], [2.247, 10.081, 5.184], [8.102, 8.378, 0.35], [5.137, 5.627, 5.104], [2.77, 6.245, 5.904], [1.607, 1.672, 8.595], [7.768, 5.342, 3.572], [9.38, 3.014, 7.793], [1.566, 7.368, 3.676], [8.876, 3.11, 5.08], [10.07, 7.034, 1.632], [9.091, 0.681, 1.37], [6.179, 10.123, 1.211], [2.44, 7.788, 1.098], [3.977, 3.721, 6.68], [6.346, 7.592, 2.18], [7.236, 1.47, 3.431], [1.211, 4.486, 7.484], [6.154, 3.186, 5.522], [4.013, 10.029, 3.201], [8.894, 0.344, 8.618], [8.185, 8.086, 7.271], [7.159, 2.794, 0.817], [2.35, 4.257, 1.712], [0.922, 9.466, 2.208], [1.259, 1.938, 1.275], [3.202, 0.108, 0.352], [0.354, 5.031, 4.843], [9.584, 6.477, 8.943], [4.667, 0.658, 5.679], [0.319, 7.389, 6.379], [3.401, 3.155, 9.025], [5.557, 7.947, 9.837], [10.008, 0.465, 6.371]], "Si": [[0.409, 0.841, 2.245], [1.217, 7.825, 2.215], [1.038, 1.01, 5.289], [9.255, 6.867, 7.292], [4.815, 4.006, 5.241], [5.706, 0.646, 6.912], [6.563, 4.233, 0.471], [2.378, 8.851, 10.0], [4.818, 8.142, 8.395], [4.244, 6.776, 5.861], [3.802, 9.744, 4.762], [6.507, 8.498, 0.884], [0.885, 3.69, 1.413]]}}, "run_times": ["a learned potential's quench at 7 K/ps in LAMMPS, 4 melts to a run, 4 runs (396 to 404 atoms): 3,331 to 4,284 s each on 4 vCPUs (AMD EPYC, Intel Xeon).", "a learned potential's quench of 6 small cells in LAMMPS (82 atoms): 185 s on 4 vCPUs (Intel Xeon).", "r²SCAN relaxation, 6 runs (79 to 82 atoms): 11 to 71 s each on 16 vCPUs (AMD EPYC).", "r²SCAN single point, 6 runs (79 to 82 atoms): 5 to 10 s each on 16 vCPUs (AMD EPYC).", "HSE06 single point, 6 runs (79 to 82 atoms): 19 to 27 s each on 16 vCPUs (AMD EPYC)."]}